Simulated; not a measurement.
{"formula": "CuAl2(P2O7)2", "space_group": "P2_1/c", "property": "effective masses", "method": {"name": "r²SCAN without spin–orbit coupling or phonons, as the bare bands' conductivity masses, averaged over each edge's carriers at 300 K", "program": "The DFT code and BoltzTraP2 26.3.1"}, "notes": ["A carrier's mass is the harmonic mean over directions.", "The distance to the next band is the least at one k-point, among the states within 0.1 eV of the edge.", "The moments are held in their order, which a real crystal may have lost at 300 K. Another order, even of nearly the same energy, can halve or double a heavy mass.", "Values are capped at 50 mₑ. A heavier mass is only rough, and the interpolation's noise can make it far too light.", "Coordinates of k are in the reciprocal axes of the conventional cell.", "The remaining notes are on the crystal's structure and ground state.", "r²SCAN can choose the wrong magnetic order, or give one to a crystal that really has none."], "caution": "Some of these results are doubtful; see the notes after them.", "values": {"electron_mass_mₑ": "over 50", "electron_masses_by_direction_mₑ": {"along a": 32, "along b": "over 50", "normal to the ab plane": "over 50"}, "electron_density_of_states_mass_mₑ": 18, "effective_density_of_conduction_states_at_300_K_per_cm3": 1.9e+21, "conduction_bottom_at": "zone-boundary point k = (0.5, 0, −0.5)", "distance_to_the_next_conduction_band_of_its_spin_eV": 3.8, "hole_mass_mₑ": 9.1, "hole_masses_by_direction_mₑ": {"along b": 5.6, "along a": 7.3, "normal to the ab plane": "over 50"}, "hole_density_of_states_mass_mₑ": 6.6, "effective_density_of_valence_states_at_300_K_per_cm3": 4.3e+20, "valence_top_at": "Γ", "distance_to_the_next_valence_band_of_its_spin_eV": 0.16}, "structure": {"cell": {"a": 6.463, "b": 5.049, "c": 16.334, "beta": 110.79}, "sites": [["Cu", "2a", 0, 0, 0], ["Al", "4e", 0.2106, 0.2459, 0.8824], ["P", "4e", 0.1144, 0.2477, 0.671], ["P", "4e", 0.4584, 0.2258, 0.5943], ["O", "4e", 0.0212, 0.5252, 0.8826], ["O", "4e", 0.0358, 0.5152, 0.6218], ["O", "4e", 0.1288, 0.2315, 0.2634], ["O", "4e", 0.2582, 0.2093, 0.0097], ["O", "4e", 0.3615, 0.2228, 0.6719], ["O", "4e", 0.3694, 0.5629, 0.3849], ["O", "4e", 0.46, 0.0501, 0.41]], "relaxed_in": "r²SCAN", "starting_structure": "a guess, made by putting other elements into another crystal's structure, and relaxing or resizing it with learned potentials"}, "ground_state": {"method": "r²SCAN", "program": "dft", "energy_above_hull_meV_per_atom": 0, "magnetic_order": "antiferromagnetic", "kind_of_order_is_decided_in_this_method": false}, "notes_on_the_results": {"notes": ["Electrons, whose edge lies at the zone-boundary point k = (0.5, 0, −0.5): 31.8 mₑ along a, 57 along b and 17000 normal to the ab plane, with a harmonic mean of 61. Their density-of-states mass, with all bands and valleys, is 17.9 mₑ. At the edge's own wavevector, the next band of its spin lies 4.88 eV higher. Among the states within 0.1 eV of the edge, that vertical distance falls to about 3.80 eV.", "Holes, whose edge lies at Γ: 5.61 mₑ along b, 7.27 along a and 78 normal to the ab plane, with a harmonic mean of 9.13. Their density-of-states mass, with all bands and valleys, is 6.62 mₑ. At the edge's own wavevector, the next band of its spin lies 0.32 eV lower. Among the states within 0.1 eV of the edge, that vertical distance falls to about 0.16 eV.", "The gap of these bands, 1.96 eV, is well under HSE06's, 4.23, but HSE06 can overstate the gaps of such compounds, so either may be the nearer.", "The remaining notes are on the crystal's structure and ground state.", "The magnetic order is undecided, since the lowest states are too close to rank with confidence.", "The gap depends on the order: in r²SCAN and on the same k-points, another state, with a net moment of 1.0 μB per formula unit, has a gap that is 0.11 eV narrower.", "Without a U, the gap in r²SCAN of a compound with moments on an open d shell can be several times too narrow."], "on_the_method": {"known_error": "We have no test on magnets or on bands as narrow as its electrons' and holes', whose masses depend strongly on the functional, and whose real carriers often hop as small polarons."}}, "run_times": {"this_property": ["r²SCAN single point with band energies, 4 runs (42 atoms, 80 k-points, spin-polarised): from 69 s (bands at 62 k-points) to 2.4 min (bands at 320 k-points) on 16 vCPUs (AMD EPYC), summing to 7.5 min.", "BoltzTraP2, band interpolation and Boltzmann transport (42 atoms, 12 bands, 317 irreducible k-points): 4 s on 4 vCPUs (AMD EPYC).", "Together these used 2.0 vCPU-hours."]}}